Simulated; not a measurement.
{"series": "Ordered monolayers: Si–H* + R–C≡CH → Si–CH=CHR*; Si(111), with one H on each top Si atom; 5.21 molecules per nm²", "what_changes": "the tail", "about": "These values are gathered from the members' own records, and the series may have further members that aren't given here. A pair of members is compared in the methods that have both. The methods disagree on it if two put it in opposite orders, each by more than any stated margin, and it's otherwise too close to tell if one is within that margin. Signs are counted likewise. A percentage is null where the mean size is within the margin. Agreement between methods doesn't show that they're right.", "quantities": [{"quantity": "the energy of the equation, per molecule, in eV", "methods_and_checks": ["Plane-wave PAW DFT in VASP 6.6.1, at 0 K with no vibrations. rev-vdW-DF2 relaxed the structures, and r²SCAN+rVV10, optB88-vdW and BEEF-vdW are single points on those. These calculations missed our marks against measured monolayers, as their changes of work function are off by 69 to 87%, mostly too negative, and their energies are unchecked. A second, harder search of 55 random layers found a packing over 0.1 eV lower for 3 of them, by up to 0.3 eV (16%). It moved their changes of work function, which depend strongly on the packing, by about 0.14 eV (12%) on average, and by up to 1.6 eV."], "members": [{"member": "R = butyl", "rev-vdW-DF2": -2.35, "r²SCAN+rVV10": -2.45, "optB88-vdW": -2.49, "BEEF-vdW": -2.02}, {"member": "R = phenyl", "rev-vdW-DF2": -2.3, "r²SCAN+rVV10": -2.42, "optB88-vdW": -2.44, "BEEF-vdW": -1.87}, {"member": "R = octyl", "rev-vdW-DF2": -2.69, "r²SCAN+rVV10": -2.81, "optB88-vdW": -2.98, "BEEF-vdW": -2.23}, {"member": "R = dodecyl", "rev-vdW-DF2": -3.04, "r²SCAN+rVV10": -3.17, "optB88-vdW": -3.47, "BEEF-vdW": -2.43}, {"member": "R = octadecyl", "rev-vdW-DF2": -3.56, "r²SCAN+rVV10": -3.7, "optB88-vdW": -4.22, "BEEF-vdW": -2.74}], "agreement": {"margin": 0.1, "all methods": {"on_each_member's_sign": {"agree": 5, "disagree": 0}, "on_each_pair's_order": {"agree": 9, "disagree": 0, "too_close_to_tell": 1}}, "r²SCAN+rVV10 against rev-vdW-DF2": {"on_each_member's_sign": {"agree": 5, "disagree": 0}, "on_each_pair's_order": {"agree": 9, "disagree": 0, "too_close_to_tell": 1}, "mean_difference": -0.122, "mean_absolute_difference_as_percent_of_the_mean_size": 4.4, "mean_absolute_difference_in_changes_between_members_as_percent_of_their_mean_size": 2.8}, "optB88-vdW against rev-vdW-DF2": {"on_each_member's_sign": {"agree": 5, "disagree": 0}, "on_each_pair's_order": {"agree": 9, "disagree": 0, "too_close_to_tell": 1}, "mean_difference": -0.332, "mean_absolute_difference_as_percent_of_the_mean_size": 11.9, "mean_absolute_difference_in_changes_between_members_as_percent_of_their_mean_size": 41.4}, "BEEF-vdW against rev-vdW-DF2": {"on_each_member's_sign": {"agree": 5, "disagree": 0}, "on_each_pair's_order": {"agree": 9, "disagree": 0, "too_close_to_tell": 1}, "mean_difference": 0.53, "mean_absolute_difference_as_percent_of_the_mean_size": 19.0, "mean_absolute_difference_in_changes_between_members_as_percent_of_their_mean_size": 36.1}}}, {"quantity": "the change of work function, in eV", "methods_and_checks": ["Plane-wave PAW DFT in VASP 6.6.1, at 0 K with no vibrations. rev-vdW-DF2 relaxed the structures, and r²SCAN+rVV10, optB88-vdW and BEEF-vdW are single points on those. These calculations missed our marks against measured monolayers, as their changes of work function are off by 69 to 87%, mostly too negative, and their energies are unchecked. A second, harder search of 55 random layers found a packing over 0.1 eV lower for 3 of them, by up to 0.3 eV (16%). It moved their changes of work function, which depend strongly on the packing, by about 0.14 eV (12%) on average, and by up to 1.6 eV."], "members": [{"member": "R = butyl", "rev-vdW-DF2": -1.17, "r²SCAN+rVV10": -1.19, "optB88-vdW": -1.16, "BEEF-vdW": -1.17}, {"member": "R = phenyl", "rev-vdW-DF2": -1.15, "r²SCAN+rVV10": -1.18, "optB88-vdW": -1.15, "BEEF-vdW": -1.17}, {"member": "R = octyl", "rev-vdW-DF2": -1.17, "r²SCAN+rVV10": -1.2, "optB88-vdW": -1.16, "BEEF-vdW": -1.18}, {"member": "R = dodecyl", "rev-vdW-DF2": -1.18, "r²SCAN+rVV10": -1.2, "optB88-vdW": -1.17, "BEEF-vdW": -1.18}, {"member": "R = octadecyl", "rev-vdW-DF2": -1.17, "r²SCAN+rVV10": -1.2, "optB88-vdW": -1.16, "BEEF-vdW": -1.17}], "agreement": {"margin": 0.3, "all methods": {"on_each_member's_sign": {"agree": 5, "disagree": 0}, "on_each_pair's_order": {"agree": 0, "disagree": 0, "too_close_to_tell": 10}}, "r²SCAN+rVV10 against rev-vdW-DF2": {"on_each_member's_sign": {"agree": 5, "disagree": 0}, "on_each_pair's_order": {"agree": 0, "disagree": 0, "too_close_to_tell": 10}, "mean_difference": -0.026, "mean_absolute_difference_as_percent_of_the_mean_size": 2.2, "mean_absolute_difference_in_changes_between_members_as_percent_of_their_mean_size": null}, "optB88-vdW against rev-vdW-DF2": {"on_each_member's_sign": {"agree": 5, "disagree": 0}, "on_each_pair's_order": {"agree": 0, "disagree": 0, "too_close_to_tell": 10}, "mean_difference": 0.008, "mean_absolute_difference_as_percent_of_the_mean_size": 0.7, "mean_absolute_difference_in_changes_between_members_as_percent_of_their_mean_size": null}, "BEEF-vdW against rev-vdW-DF2": {"on_each_member's_sign": {"agree": 5, "disagree": 0}, "on_each_pair's_order": {"agree": 0, "disagree": 0, "too_close_to_tell": 10}, "mean_difference": -0.006, "mean_absolute_difference_as_percent_of_the_mean_size": 0.5, "mean_absolute_difference_in_changes_between_members_as_percent_of_their_mean_size": null}}}]}